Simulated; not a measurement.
{"material": "Fd-3m LuRh₂(111) on F-43m CdTe(110)", "family": "metals on semiconductors and insulators", "design": {"substrate": "CdTe", "film": "LuRh2", "fit": 1}, "method": "One abrupt interface between two stoichiometric slabs in vacuum, at 0 K, with the film strained to the substrate. Indices are on the axes of each space group's standard setting. Each crystal was relaxed beforehand in r²SCAN+rVV10 in VASP. The learned potential PET-MAD ranked its faces and endings, and with D3 chose the arrangement, and but for magnetic metals and some other magnets set the film's thinning and inner displacements and each slab's far face, which DFT holds as they are. r²SCAN+rVV10 in our DFT code (PAW, 480 eV, dipole correction) relaxed up to 6 Å on each side of the interface, and the same atoms of each slab alone, for up to three pairs of endings. The values are those of the pair with the highest work of separation less the cost of its two cuts, which is the potential's less what the bare slabs gain in DFT. Band edges are those of the unstrained bulk crystals in HSE06, plus any spin–orbit shift from r²SCAN in VASP, lined up by the atoms' potentials in each slab's middle, and followed to the interface along any field there.", "check_against_measurements": {"summary": "The barriers were compared with published measurements on 249 pairs, whatever face was measured and with a pair's two barriers related by its measured gap, and were 0.45 eV off for electrons and 0.53 for holes (root mean square), with the largest misses on wide gaps. Their differences between two substrates under one metal beat predicting none, though for electrons only narrowly without the gaps of over 5 eV, but those between two metals on one substrate didn't: they were 0.44 eV off against 0.38, though 70% of those measured at 0.2 eV or more had the right sign. The works were compared with those of 62 pairs, mostly from liquid drops on ceramics or glass and then raised by 28% (the median by which the solid metals' calculated surface energies exceed their liquids' measured surface tensions), and were 0.76 J/m² too high on average, most of all on nitrides, SiC and diamond, and their differences were worse than predicting none (1.04 against 0.54 J/m²). The dipole is unchecked. Where two metals' barriers were calculated to differ by 0.65 eV or more, the measured difference was typically a third of that, so a ranking of metals is the calculation's, and may not hold in real contacts. The 25 electron barriers that were calculated at 0.6 eV or less, with 1.5 eV or more for holes, were 0.5 eV too low on average. About a fifth of the library was added after this comparison: most of its magnets, ordered alloys and semimetals, every crystal of over 24 atoms, and those with Pr, Nd or a noble gas. Eleven electron barriers with those metals, seven of them Cr's, were then 0.77 eV off, or 0.43 without Cr on BN, which was 2.2 eV too low. Three more were stopped unfinished.", "properties": {"electron barrier": {"bar": "missed, with an error in a change of substrate of 0.63 eV, against a bar of 0.40 and 1.31 for predicting no change", "least_change_taken_as_resolved": "0.65 eV"}, "hole barrier": {"bar": "missed, with an error in a change of substrate of 0.80 eV, against a bar of 0.40 and 1.71 for predicting no change", "least_change_taken_as_resolved": "0.8 eV"}}, "failed": {"a barrier's change between two metals on one substrate": "an error of 0.44 eV, against a bar of 0.40 and 0.38 for predicting no change", "work of separation": "an error in a change of 1.04 J/m², against a bar of 0.45 and 0.54 for predicting no change"}}, "known_limit": "Against measurements of liquid metals on crystals with a gap, this method's works of separation did worse than predicting no change. They are those of ideal, clean faces, and can be many times the measured ones, above all on diamond, SiC and nitrides. Where our DFT code holds a lanthanide's 4f shell in the core, it uses pslibrary's PAW files with an added f projector. That projector was set by agreement with VASP, so a repeat in VASP isn't wholly independent. Our DFT code often warns that a k-mesh, which is shifted off Γ, lacks the crystal's symmetry. For 107 bulk crystals with that warning, the HSE06 gaps were within 0.1 eV of VASP's. Its effect on the slabs is untested.", "warnings": ["The 4f electrons of Lu are held in the core, as for a trivalent atom, by pslibrary's PAW files with an added f projector that was set by agreement with VASP.", "Nothing tests how far the two crystals would react in time, or whether this interface could be grown. Other faces, endings or oxygen contents can give very different values."], "caution": "Some of these results are doubtful; see the notes after them.", "substrate": {"formula": "CdTe", "space_group": "F-43m", "lattice_lengths_A": [6.527, 6.527, 6.527], "face": "(110)", "cells_in_the_ending": 1, "outer_planes_before_relaxing": "CdTe, CdTe at 2.3 Å", "on_the_relaxed_bare_face": "each element's outermost atom lies at a depth of 0.0 Å for Te and 0.8 Å for Cd", "hse06_gap_eV": 1.29, "r2scan_rvv10_gap_without_spin_orbit_coupling_eV": 1.17, "spin_orbit_coupling_included": true, "bare_ionisation_energy_eV": 5.45, "bare_electron_affinity_eV": 4.16}, "film": {"formula": "LuRh2", "space_group": "Fd-3m", "lattice_lengths_A": [7.389, 7.389, 7.389], "face": "(111)", "cells_in_the_ending": 1, "outer_planes_before_relaxing": "Lu, Rh at 0.5 Å, Lu at 1.1 Å, Rh₃ at 2.7 Å", "on_the_relaxed_bare_face": "each element's outermost atom lies at a depth of 0.0 Å for Lu and 0.3 Å for Rh", "note": "The lattice lengths are the unstrained crystal's, and the bare levels the strained film's.", "bare_work_function_eV": 3.85}, "fit": "5 cells of LuRh₂(111) on 4 of CdTe(110), with [1-21] along [1-10], in 120.5 Å² and 170 atoms; the film is strained by +2.0% and −0.1% in the plane and −0.5% along its normal", "values": {"electron_barrier_eV": -0.02, "hole_barrier_eV": 1.31, "work_of_separation_J_per_m2": 1.82, "shortest_distance_across_A": 2.53, "interface_dipole_eV": -0.29}, "standard_errors": {"electron_barrier_eV": 0.2, "hole_barrier_eV": 0.2, "interface_dipole_eV": 0.2}, "definitions": {"electron_barrier_eV": "The substrate's conduction edge less the Fermi level.", "hole_barrier_eV": "The Fermi level less the substrate's valence edge.", "work_of_separation_J_per_m2": "The energy to part the interface into two relaxed slabs, with the film still strained.", "shortest_distance_across_A": "The shortest distance between an atom of the substrate and one of the film.", "interface_dipole_eV": "How far joining raises the film's levels against the substrate's, from where a common vacuum level puts them.", "standard_errors": "Rough allowances for tied endings, a field in a slab, charge in r²SCAN's bands or a semimetal's gap on the k-mesh. They aren't statistical, and leave out the method's own error."}, "search": ["the learned potential PET-MAD, with D3's dispersion, relaxed 30 placings of 3 pairs of endings, and has a work of separation of 1.77 J/m² for this one", "CdTe ends, before relaxing and in one cell of its face, in CdTe, CdTe at 2.3 Å", "LuRh₂ ends, before relaxing and in one cell of its face, in Lu, Rh at 0.5 Å, Lu at 1.1 Å, Rh₃ at 2.7 Å"], "other_endings": ["in the same DFT with LuRh₂ ending in Rh₃, Lu at 1.6 Å, Rh at 2.1 Å, Lu at 2.7 Å, which ranks 0.26 J/m² behind: electron barrier 0.25 eV, hole barrier 1.04 eV, dipole +0.82 eV and work of separation 1.56 J/m², with a bare work function of 5.23 eV for LuRh₂ and Rh–Te nearest across (its joined cell's furthest atom, of Cd, moved 1.09 Å)", "in the same DFT with LuRh₂ ending in Lu, Rh₃ at 1.6 Å, which ranks 0.52 J/m² behind: electron barrier 0.02 eV, hole barrier 1.27 eV, dipole −1.56 eV and work of separation 1.42 J/m², with a bare work function of 2.62 eV for LuRh₂ and Rh–Te nearest across (its joined cell's furthest atom, of Cd, moved 1.94 Å; less sure, for charge in r²SCAN's own bands and a rearranged joined cell)"], "bonding": "shortest distance across 2.53 Å (Rh–Cd, the film's atom first); contacts within 1.17 times their covalent radii and 0.7 Å of both atoms' shortest: Rh–Cd 4.1 per nm² at 2.53–3.19 Å, Rh–Te 3.3 per nm² at 2.65–2.83 Å, Lu–Te 7.5 per nm² at 2.84–3.27 Å, Lu–Cd 8.3 per nm² at 2.92–3.33 Å", "structure": {"cell_A": [[-9.23, 0.0, 0.0], [-4.615, -13.054, 0.0], [0.0, 0.0, 48.0]], "symbols": "Cd Te Cd Te Cd Te Cd Te Cd Te Cd Te Cd Te Cd Te Cd Te Cd Te Cd Te Cd Te Cd Te Cd Te Cd Te Cd Te Cd Te Cd Te Cd Te Cd Te Cd Te Cd Te Cd Te Cd Te Cd Te Cd Te Cd Te Cd Te Cd Te Cd Te Cd Te Cd Te Cd Te Cd Te Cd Te Cd Te Cd Te Cd Te Cd Te Cd Te Rh Rh Rh Lu Rh Lu Rh Rh Rh Lu Rh Lu Rh Rh Rh Lu Rh Lu Rh Rh Rh Lu Rh Lu Rh Rh Rh Lu Rh Lu Rh Rh Rh Lu Rh Lu Rh Rh Rh Lu Rh Lu Rh Rh Rh Lu Rh Lu Rh Rh Rh Lu Rh Lu Rh Rh Rh Lu Rh Lu Rh Rh Rh Lu Rh Lu Rh Rh Rh Lu Rh Lu Rh Rh Rh Lu Rh Lu Rh Rh Rh Lu Rh Lu Rh Rh Rh Lu Rh Lu", "substrate_atoms": 80, "positions_from_the_learned_potential_A": [[-6.93, -2.79, 7.83], [-9.23, -1.49, 7.03], [-9.23, -6.6, 9.45], [-6.93, -4.95, 9.57], [-6.92, -3.26, 11.84], [-9.23, -1.63, 11.84], [-9.23, -0.0, 14.14], [-6.92, -4.9, 14.14], [-6.92, -3.26, 16.45], [-9.23, -1.63, 16.45], [-9.23, -6.53, 18.76], [-6.92, -4.9, 18.76], [-6.92, -3.26, 21.07], [-9.23, -1.63, 21.07], [-9.23, -6.53, 23.37], [-6.92, -4.9, 23.37], [-6.93, -3.4, 25.73], [-9.22, -1.71, 25.55], [-9.1, -7.6, 28.2], [-6.95, -5.3, 28.02], [-2.31, -2.79, 7.83], [-4.62, -1.49, 7.03], [-4.62, -6.6, 9.45], [-2.31, -4.95, 9.57], [-2.31, -3.26, 11.84], [-4.62, -1.63, 11.84], [-4.62, -0.0, 14.14], [-2.31, -4.9, 14.14], [-2.31, -3.26, 16.45], [-4.62, -1.63, 16.45], [-4.62, -6.53, 18.76], [-2.31, -4.9, 18.76], [-2.31, -3.26, 21.07], [-4.62, -1.63, 21.07], [-4.62, -6.53, 23.37], [-2.31, -4.9, 23.37], [-2.43, -3.16, 25.61], [-4.75, -1.58, 25.81], [-4.71, -7.13, 28.23], [-2.09, -3.79, 28.44], [-6.93, -9.32, 7.83], [-9.23, -8.01, 7.03], [-4.62, -0.07, 9.45], [-6.93, -11.48, 9.57], [-6.92, -9.79, 11.84], [-9.23, -8.16, 11.84], [-9.23, -6.53, 14.14], [-6.92, -11.42, 14.14], [-6.92, -9.79, 16.45], [-9.23, -8.16, 16.45], [-4.62, 0.0, 18.76], [-6.92, -11.42, 18.76], [-6.92, -9.79, 21.07], [-9.23, -8.16, 21.07], [-4.62, 0.0, 23.37], [-6.92, -11.42, 23.37], [-6.83, -10.02, 25.78], [-9.07, -8.29, 25.53], [-4.95, -0.94, 28.59], [-6.66, -11.35, 28.35], [-11.54, -9.32, 7.83], [-4.62, -8.01, 7.03], [-9.23, -0.07, 9.45], [-11.54, -11.48, 9.57], [-11.54, -9.79, 11.84], [-4.62, -8.16, 11.84], [-4.62, -6.53, 14.14], [-11.54, -11.42, 14.14], [-11.54, -9.79, 16.45], [-4.62, -8.16, 16.45], [0.0, 0.0, 18.76], [-11.54, -11.42, 18.76], [-11.54, -9.79, 21.07], [-4.62, -8.16, 21.07], [0.0, 0.0, 23.37], [-11.54, -11.42, 23.37], [-11.53, -9.6, 25.47], [-4.69, -8.17, 25.62], [-8.57, -0.67, 28.01], [-11.47, -9.45, 28.46], [-4.4, -2.3, 40.97], [-9.0, -12.72, 40.97], [-6.74, -0.98, 40.97], [-11.32, -11.43, 39.8], [-5.18, -0.98, 38.94], [-8.26, -11.43, 38.52], [-10.58, -12.72, 36.87], [-10.58, -10.13, 36.87], [-3.64, -0.97, 36.87], [-8.27, -11.42, 35.28], [-11.36, -11.33, 34.72], [-5.23, -0.97, 34.47], [-12.16, -10.13, 32.48], [-12.12, -12.76, 32.73], [-9.79, -11.4, 32.64], [-5.04, -1.01, 31.51], [-8.41, -11.69, 30.32], [-11.23, -11.76, 30.18], [-9.01, -4.91, 40.97], [-9.0, -2.27, 40.97], [-2.12, -3.59, 40.97], [-2.09, -0.98, 39.8], [-9.8, -3.59, 38.94], [-8.26, -0.98, 38.52], [-1.35, -2.27, 36.87], [-5.96, -12.74, 36.87], [-8.25, -3.59, 36.87], [-8.27, -0.98, 35.28], [-2.12, -0.98, 34.72], [-9.83, -3.6, 34.31], [-7.45, -12.7, 32.63], [-2.82, -2.34, 32.64], [-0.57, -0.98, 32.57], [-9.73, -3.62, 31.16], [-8.18, -0.99, 30.49], [-2.1, -1.02, 30.07], [-9.01, -10.13, 40.97], [-9.0, -7.49, 40.97], [-11.35, -8.82, 40.97], [-11.32, -6.2, 39.8], [-9.8, -8.81, 38.94], [-8.26, -6.2, 38.52], [-10.58, -7.5, 36.87], [-10.58, -4.9, 36.87], [-8.25, -8.81, 36.87], [-8.27, -6.2, 35.28], [-11.34, -6.16, 34.69], [-9.83, -8.8, 34.29], [-2.91, -4.9, 32.5], [-2.9, -7.55, 32.65], [-9.81, -6.22, 32.51], [-9.83, -8.91, 31.14], [-8.24, -6.26, 30.3], [-11.4, -6.26, 30.16], [-4.4, -7.52, 40.97], [-4.39, -4.88, 40.97], [-6.74, -6.2, 40.97], [-6.71, -3.59, 39.8], [-5.18, -6.2, 38.94], [-3.64, -3.59, 38.52], [-5.97, -4.88, 36.87], [-5.96, -2.29, 36.87], [-3.64, -6.2, 36.87], [-3.66, -3.59, 35.28], [-6.75, -3.65, 34.74], [-5.21, -6.22, 34.32], [-7.52, -2.28, 32.71], [-7.53, -4.89, 32.54], [-5.18, -3.6, 32.68], [-5.26, -6.11, 31.2], [-3.85, -3.39, 30.37], [-6.65, -3.31, 30.13], [-13.63, -12.74, 40.97], [-4.39, -10.1, 40.97], [-6.74, -11.43, 40.97], [-6.71, -8.81, 39.8], [-5.18, -11.43, 38.94], [-3.64, -8.81, 38.52], [-5.97, -10.11, 36.87], [-5.96, -7.52, 36.87], [-12.87, -11.42, 36.87], [-3.66, -8.81, 35.28], [-6.78, -8.85, 34.7], [-5.22, -11.41, 34.3], [-7.55, -7.49, 32.62], [-7.51, -10.13, 32.48], [-5.2, -8.79, 32.62], [-5.11, -11.45, 31.14], [-3.86, -8.59, 30.33], [-6.73, -8.82, 30.17]], "relaxed_positions_A": [[-6.93, -2.79, 7.83], [-9.23, -1.49, 7.03], [-9.23, -6.6, 9.45], [-6.93, -4.95, 9.57], [-6.92, -3.26, 11.84], [-9.23, -1.63, 11.84], [-9.23, 0.0, 14.14], [-6.92, -4.9, 14.14], [-6.92, -3.26, 16.45], [-9.23, -1.63, 16.45], [-9.23, -6.53, 18.76], [-6.92, -4.9, 18.76], [-6.92, -3.26, 21.07], [-9.23, -1.63, 21.07], [-9.23, -6.53, 23.37], [-6.92, -4.9, 23.37], [-6.9, -3.41, 25.78], [-9.2, -1.73, 25.53], [-9.14, -7.61, 28.22], [-6.98, -5.28, 28.01], [-2.31, -2.79, 7.83], [-4.62, -1.49, 7.03], [-4.62, -6.6, 9.45], [-2.31, -4.95, 9.57], [-2.31, -3.26, 11.84], [-4.62, -1.63, 11.84], [-4.62, 0.0, 14.14], [-2.31, -4.9, 14.14], [-2.31, -3.26, 16.45], [-4.62, -1.63, 16.45], [-4.62, -6.53, 18.76], [-2.31, -4.9, 18.76], [-2.31, -3.26, 21.07], [-4.62, -1.63, 21.07], [-4.62, -6.53, 23.37], [-2.31, -4.9, 23.37], [-2.42, -3.15, 25.64], [-4.73, -1.56, 25.79], [-4.66, -7.1, 28.25], [-2.08, -3.84, 28.44], [-6.93, -9.32, 7.83], [-9.23, -8.01, 7.03], [-4.62, -0.07, 9.45], [-6.93, -11.48, 9.57], [-6.92, -9.79, 11.84], [-9.23, -8.16, 11.84], [-9.23, -6.53, 14.14], [-6.92, -11.42, 14.14], [-6.92, -9.79, 16.45], [-9.23, -8.16, 16.45], [-4.62, 0.0, 18.76], [-6.92, -11.42, 18.76], [-6.92, -9.79, 21.07], [-9.23, -8.16, 21.07], [-4.62, 0.0, 23.37], [-6.92, -11.42, 23.37], [-6.83, -10.0, 25.8], [-9.08, -8.28, 25.52], [-4.94, -0.99, 28.62], [-6.64, -11.34, 28.36], [-11.54, -9.32, 7.83], [-4.62, -8.01, 7.03], [-9.23, -0.07, 9.45], [-11.54, -11.48, 9.57], [-11.54, -9.79, 11.84], [-4.62, -8.16, 11.84], [-4.62, -6.53, 14.14], [-11.54, -11.42, 14.14], [-11.54, -9.79, 16.45], [-4.62, -8.16, 16.45], [0.0, 0.0, 18.76], [-11.54, -11.42, 18.76], [-11.54, -9.79, 21.07], [-4.62, -8.16, 21.07], [0.0, 0.0, 23.37], [-11.54, -11.42, 23.37], [-11.54, -9.6, 25.51], [-4.68, -8.15, 25.61], [-8.58, -0.74, 28.03], [-11.49, -9.61, 28.44], [-4.41, -2.3, 40.95], [-9.02, -12.72, 40.94], [-6.75, -0.99, 40.95], [-11.34, -11.43, 39.78], [-5.19, -0.99, 38.92], [-8.27, -11.43, 38.5], [-10.6, -12.72, 36.85], [-10.59, -10.13, 36.85], [-3.65, -0.98, 36.85], [-8.29, -11.43, 35.25], [-11.38, -11.32, 34.7], [-5.24, -0.98, 34.49], [-12.16, -10.15, 32.45], [-12.14, -12.77, 32.73], [-9.8, -11.42, 32.64], [-5.06, -1.04, 31.53], [-8.4, -11.71, 30.34], [-11.23, -11.82, 30.2], [-9.02, -4.92, 40.95], [-9.02, -2.28, 40.94], [-2.14, -3.6, 40.95], [-2.11, -0.99, 39.78], [-9.81, -3.6, 38.92], [-8.27, -0.99, 38.5], [-1.37, -2.28, 36.85], [-5.98, -12.74, 36.85], [-8.27, -3.59, 36.85], [-8.29, -0.98, 35.25], [-2.12, -0.99, 34.71], [-9.85, -3.61, 34.31], [-7.48, -12.72, 32.65], [-2.86, -2.34, 32.64], [-0.58, -1.0, 32.57], [-9.73, -3.63, 31.16], [-8.19, -1.01, 30.51], [-2.14, -1.03, 30.13], [-9.02, -10.14, 40.95], [-9.02, -7.5, 40.94], [-11.37, -8.82, 40.95], [-11.34, -6.21, 39.78], [-9.81, -8.82, 38.92], [-8.27, -6.21, 38.5], [-10.6, -7.5, 36.85], [-10.59, -4.91, 36.85], [-8.27, -8.81, 36.85], [-8.29, -6.2, 35.25], [-11.34, -6.17, 34.67], [-9.84, -8.8, 34.29], [-2.91, -4.91, 32.49], [-2.93, -7.55, 32.65], [-9.81, -6.25, 32.54], [-9.86, -8.95, 31.12], [-8.26, -6.29, 30.32], [-11.4, -6.26, 30.22], [-4.41, -7.53, 40.95], [-4.4, -4.89, 40.94], [-6.75, -6.21, 40.95], [-6.72, -3.6, 39.78], [-5.19, -6.21, 38.92], [-3.66, -3.6, 38.5], [-5.98, -4.89, 36.85], [-5.98, -2.3, 36.85], [-3.65, -6.2, 36.85], [-3.67, -3.59, 35.25], [-6.78, -3.69, 34.72], [-5.22, -6.23, 34.33], [-7.53, -2.29, 32.71], [-7.53, -4.9, 32.51], [-5.2, -3.63, 32.69], [-5.27, -6.12, 31.19], [-3.83, -3.4, 30.38], [-6.65, -3.32, 30.14], [-13.64, -12.75, 40.95], [-4.4, -10.11, 40.94], [-6.75, -11.43, 40.95], [-6.72, -8.82, 39.78], [-5.19, -11.43, 38.92], [-3.66, -8.82, 38.5], [-5.98, -10.11, 36.85], [-5.98, -7.52, 36.85], [-12.88, -11.42, 36.85], [-3.67, -8.82, 35.25], [-6.77, -8.86, 34.68], [-5.23, -11.42, 34.3], [-7.55, -7.51, 32.61], [-7.51, -10.15, 32.46], [-5.21, -8.81, 32.59], [-5.12, -11.45, 31.14], [-3.8, -8.59, 30.34], [-6.75, -8.82, 30.18]], "largest_force_eV_per_A": 0.019}, "notes_on_the_results": {"warnings": ["The Fermi level has reached r²SCAN's own conduction band, whose carriers hold it back, so the barriers are less sure. The edges are read just behind the relaxed atoms.", "A negative barrier's size isn't reliable, since the edges were corrected after the charge had settled, and the k-mesh misses the band's extremum. It means that there is little or no barrier, and that the other is about the gap.", "The joined cell has rearranged, moving an atom of Te in CdTe by 1.9 Å, and another search could end elsewhere.", "The crystals have begun to react or mix, and the values include that. These atoms have lost at least half of their shortest bonds to their own crystal, and are bonded to the other: 1 Te of CdTe (from Cd to Rh) and 1 Cd of CdTe (from Te to Lu)."]}, "run_times": ["structure search with the learned potential PET-MAD and D3 (170 atoms): 262 s on 16 vCPUs (Intel Xeon).", "r²SCAN+rVV10 potentials and edges of a bulk crystal in our DFT code (2 atoms): 4 s on 16 vCPUs (AMD EPYC).", "HSE06 band edges of a bulk crystal in our DFT code (2 atoms): 9 s on 16 vCPUs (AMD EPYC).", "r²SCAN+rVV10 relaxation of a slab in our DFT code, 6 runs (90 to 170 atoms): 584 to 12,683 s each on 16 vCPUs (AMD EPYC, Intel Xeon).", "r²SCAN+rVV10 single point of a slab in our DFT code, 3 runs (170 atoms): 4,766 to 7,053 s each on 60 vCPUs (Intel Xeon).", "r²SCAN+rVV10 relaxation of a slab in our DFT code (80 atoms): 77 s on 16 vCPUs (Intel Xeon).", "r²SCAN+rVV10 single point of a slab in our DFT code (80 atoms): 265 s on 16 vCPUs (Intel Xeon).", "r²SCAN+rVV10 single point of a slab in our DFT code, 3 runs (90 atoms): 706 to 1,599 s each on 16 vCPUs (AMD EPYC, Intel Xeon)."]}